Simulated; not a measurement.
{"series": "Adsorption of F on NHx-ended nitrides, beyond DFT", "what_changes": "the nitride", "about": "These values are gathered from the members' own records, and the series may have further members that aren't given here. A pair of members is compared in the methods that have both. The methods disagree on it if two put it in opposite orders, each by more than any stated margin, and it's otherwise too close to tell if one is within that margin. Signs are counted likewise. A percentage is null where the mean size is within the margin. Agreement between methods doesn't show that they're right.", "quantities": [{"quantity": "adsorption energy, in eV", "methods_and_checks": ["Plane-wave PAW DFT, with one adsorbate in a periodic slab's cell. A learned potential proposed the poses, r²SCAN+rVV10 relaxed the best, and the other functionals took its lowest structure, which they relaxed again on metals and left as it was elsewhere, so another form may be lower in them. Each value is for the lowest structure found in which the adsorbate stays whole, counted from the clean slab and the free adsorbate, and is negative for binding. A member that reacted in every start, or in effect in its lowest structure, is missing. Reactions weren't searched for and no barrier was calculated, so a member with no remark on a lower product may be only metastable too. Members can also differ in their cell, as each one's coverage shows, and unlike surfaces in their slab's thickness and in how fully they're ended. The methods beyond DFT are single points on r²SCAN+rVV10's structures. The RPA takes the whole slab and PBEsol's orbitals, and rSE adds renormalised single excitations. A CCSD(T)-corrected value is RPA+rSE's on the slab, or failing that r²SCAN+rVV10's, plus CCSD(T)'s difference from it on a capped cluster."], "members": [{"member": "TiN(111), with a full layer of NH in the places of the next N", "note": "1.1 per nm²; F bonded to the surface's Ti at 1.78 Å, with 3 Ti–N bonds of the slab opened; in r²SCAN+rVV10 its class is unchecked against measurements; in RPA its class is unchecked against measurements", "RPA": -3.58, "r²SCAN+rVV10": -4.37, "rev-vdW-DF2": -4.38, "vdW-DF2": -4.91, "RPBE": -4.34}, {"member": "θ-TaN(0001), with a full layer of NH in the places of the next N", "note": "1.1 per nm²; F bonded to the surface's Ta at 1.92 Å, with 3 Ta–N bonds of the slab opened; the search also met a lower product of a reaction, at -3.56 eV in r²SCAN+rVV10; in r²SCAN+rVV10 its class is unchecked against measurements; its own record has a doubt; in RPA its class is unchecked against measurements; a value beyond DFT has a doubt", "RPA": -2.59, "r²SCAN+rVV10": -3.5, "rev-vdW-DF2": -3.62, "vdW-DF2": -4.02, "RPBE": -3.38}], "agreement": {"margin": 0.05, "all methods": {"on_each_member's_sign": {"agree": 2, "disagree": 0}, "on_each_pair's_order": {"agree": 1, "disagree": 0}}, "r²SCAN+rVV10 against RPA": {"on_each_member's_sign": {"agree": 2, "disagree": 0}, "on_each_pair's_order": {"agree": 1, "disagree": 0}, "mean_difference": -0.85, "mean_absolute_difference_as_percent_of_the_mean_size": 27.6, "mean_absolute_difference_in_changes_between_members_as_percent_of_their_mean_size": 12.1}, "rev-vdW-DF2 against RPA": {"on_each_member's_sign": {"agree": 2, "disagree": 0}, "on_each_pair's_order": {"agree": 1, "disagree": 0}, "mean_difference": -0.915, "mean_absolute_difference_as_percent_of_the_mean_size": 29.7, "mean_absolute_difference_in_changes_between_members_as_percent_of_their_mean_size": 23.2}, "vdW-DF2 against RPA": {"on_each_member's_sign": {"agree": 2, "disagree": 0}, "on_each_pair's_order": {"agree": 1, "disagree": 0}, "mean_difference": -1.38, "mean_absolute_difference_as_percent_of_the_mean_size": 44.7, "mean_absolute_difference_in_changes_between_members_as_percent_of_their_mean_size": 10.1}, "RPBE against RPA": {"on_each_member's_sign": {"agree": 2, "disagree": 0}, "on_each_pair's_order": {"agree": 1, "disagree": 0}, "mean_difference": -0.775, "mean_absolute_difference_as_percent_of_the_mean_size": 25.1, "mean_absolute_difference_in_changes_between_members_as_percent_of_their_mean_size": 3.0}}}]}